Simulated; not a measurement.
{"series": "Selective deposition: Ru(EtCp)₂ [bis(ethylcyclopentadienyl)ruthenium] on a layer of each inhibitor on bare Ir(111)", "what_changes": "the inhibitor", "about": "These values are gathered from the members' own records, and the series may have further members that aren't given here. A pair of members is compared in the methods that have both. The methods disagree on it if two put it in opposite orders, each by more than any stated margin, and it's otherwise too close to tell if one is within that margin. Signs are counted likewise. A percentage is null where the mean size is within the margin. Agreement between methods doesn't show that they're right.", "quantities": [{"quantity": "the whole precursor's adsorption energy on the full layer, in eV", "methods_and_checks": ["Plane-wave PAW DFT on slabs in the DFT code. Learned potentials proposed the structures, r²SCAN+rVV10 converged them, and any other method is a single point on those. Energies have no zero-point terms. Each member has the fastest of its searched reactions, by transition-state theory at 250 °C and 10 Pa, so the sort can change along the series. A product can fall back until its by-product leaves, or until a further step uses it up, which is assumed to take a second. An H atom that splits off an arriving molecule on a metal is assumed not to return. The layer is one packing in a small periodic cell, on an ideal slab, and a missing molecule repeats in every cell. A real layer has a range of gaps, and boundaries and dirt, and can spread aside to make room. A co-reactant can also change it, as by hydrolysing a silane's remaining ligands. So these numbers don't say whether a real film grows. No barrier in a layer has been checked against a measurement. Forty cases on layers were searched again, from another seed and with twice the effort. In r²SCAN+rVV10, 76 bound states moved by 0.06 eV on average (5% of the binding), and three were lower by 0.2 to 0.9 eV. 126 reactions' tops moved by 0.15 eV (13% of their mean distance from the gas's level): 12 were lower by 0.2 to 1.3 eV, and 14 higher by 0.2 to 1.0. So the fastest rate at 250 °C moved over a hundredfold on 17 of 75 faces. Both searches share their potentials and their rules for sites, and can miss the same path. These are calculated steps on ideal slabs, and no forecast of whether or where a film grows, even where the methods agree. A rule that we built on such steps called 22 of 50 published cases of selective deposition rightly (44%), where always saying “no selectivity” gets 25."], "members": [{"member": "BuSH [butanethiol]", "r²SCAN+rVV10": -0.55, "rev-vdW-DF2": -0.41, "optB88-vdW": -0.65}, {"member": "SiMe₃(NMe₂) [(dimethylamino)trimethylsilane]", "r²SCAN+rVV10": -0.89, "rev-vdW-DF2": -0.75, "optB88-vdW": -1.03}, {"member": "aniline", "r²SCAN+rVV10": -1.38, "rev-vdW-DF2": -1.12, "optB88-vdW": -1.38}], "agreement": {"margin": 0.1, "all methods": {"on_each_member's_sign": {"agree": 3, "disagree": 0}, "on_each_pair's_order": {"agree": 3, "disagree": 0}}, "rev-vdW-DF2 against r²SCAN+rVV10": {"on_each_member's_sign": {"agree": 3, "disagree": 0}, "on_each_pair's_order": {"agree": 3, "disagree": 0}, "mean_difference": 0.18, "mean_absolute_difference_as_percent_of_the_mean_size": 19.1, "mean_absolute_difference_in_changes_between_members_as_percent_of_their_mean_size": 14.5}, "optB88-vdW against r²SCAN+rVV10": {"on_each_member's_sign": {"agree": 3, "disagree": 0}, "on_each_pair's_order": {"agree": 3, "disagree": 0}, "mean_difference": -0.08, "mean_absolute_difference_as_percent_of_the_mean_size": 8.5, "mean_absolute_difference_in_changes_between_members_as_percent_of_their_mean_size": 16.9}}}, {"quantity": "the energy of the fastest reaction's top on the full layer, from the reactants, in eV", "methods_and_checks": ["Plane-wave PAW DFT on slabs in the DFT code. Learned potentials proposed the structures, r²SCAN+rVV10 converged them, and any other method is a single point on those. Energies have no zero-point terms. Each member has the fastest of its searched reactions, by transition-state theory at 250 °C and 10 Pa, so the sort can change along the series. A product can fall back until its by-product leaves, or until a further step uses it up, which is assumed to take a second. An H atom that splits off an arriving molecule on a metal is assumed not to return. The layer is one packing in a small periodic cell, on an ideal slab, and a missing molecule repeats in every cell. A real layer has a range of gaps, and boundaries and dirt, and can spread aside to make room. A co-reactant can also change it, as by hydrolysing a silane's remaining ligands. So these numbers don't say whether a real film grows. No barrier in a layer has been checked against a measurement. Forty cases on layers were searched again, from another seed and with twice the effort. In r²SCAN+rVV10, 76 bound states moved by 0.06 eV on average (5% of the binding), and three were lower by 0.2 to 0.9 eV. 126 reactions' tops moved by 0.15 eV (13% of their mean distance from the gas's level): 12 were lower by 0.2 to 1.3 eV, and 14 higher by 0.2 to 1.0. So the fastest rate at 250 °C moved over a hundredfold on 17 of 75 faces. Both searches share their potentials and their rules for sites, and can miss the same path. These are calculated steps on ideal slabs, and no forecast of whether or where a film grows, even where the methods agree. A rule that we built on such steps called 22 of 50 published cases of selective deposition rightly (44%), where always saying “no selectivity” gets 25."], "members": [{"member": "BuSH [butanethiol]", "note": "Ru(EtCp)₂ → C₁₄H₁₇Ru* + H*, by C–H scission. Its top is a constrained structure, and no saddle.", "r²SCAN+rVV10": 3.64, "rev-vdW-DF2": 4.28, "optB88-vdW": 4.2}, {"member": "SiMe₃(NMe₂) [(dimethylamino)trimethylsilane]", "note": "Ru(EtCp)₂ → C₁₄H₁₇Ru* + H*, by C–H scission.", "r²SCAN+rVV10": 0.6, "rev-vdW-DF2": 0.84, "optB88-vdW": 0.69}, {"member": "aniline", "note": "Ru(EtCp)₂ → Ru(EtCp)* + EtCp*. Its top is a constrained structure, and no saddle.", "r²SCAN+rVV10": -0.61, "rev-vdW-DF2": -0.29, "optB88-vdW": -0.55}], "agreement": {"margin": 0.1, "all methods": {"on_each_member's_sign": {"agree": 3, "disagree": 0}, "on_each_pair's_order": {"agree": 3, "disagree": 0}}, "rev-vdW-DF2 against r²SCAN+rVV10": {"on_each_member's_sign": {"agree": 3, "disagree": 0}, "on_each_pair's_order": {"agree": 3, "disagree": 0}, "mean_difference": 0.4, "mean_absolute_difference_as_percent_of_the_mean_size": 24.7, "mean_absolute_difference_in_changes_between_members_as_percent_of_their_mean_size": 9.4}, "optB88-vdW against r²SCAN+rVV10": {"on_each_member's_sign": {"agree": 3, "disagree": 0}, "on_each_pair's_order": {"agree": 3, "disagree": 0}, "mean_difference": 0.237, "mean_absolute_difference_as_percent_of_the_mean_size": 14.6, "mean_absolute_difference_in_changes_between_members_as_percent_of_their_mean_size": 11.8}}}, {"quantity": "the whole precursor's adsorption energy on the layer with one molecule missing, in eV", "methods_and_checks": ["Plane-wave PAW DFT on slabs in the DFT code. Learned potentials proposed the structures, r²SCAN+rVV10 converged them, and any other method is a single point on those. Energies have no zero-point terms. Each member has the fastest of its searched reactions, by transition-state theory at 250 °C and 10 Pa, so the sort can change along the series. A product can fall back until its by-product leaves, or until a further step uses it up, which is assumed to take a second. An H atom that splits off an arriving molecule on a metal is assumed not to return. The layer is one packing in a small periodic cell, on an ideal slab, and a missing molecule repeats in every cell. A real layer has a range of gaps, and boundaries and dirt, and can spread aside to make room. A co-reactant can also change it, as by hydrolysing a silane's remaining ligands. So these numbers don't say whether a real film grows. No barrier in a layer has been checked against a measurement. Forty cases on layers were searched again, from another seed and with twice the effort. In r²SCAN+rVV10, 76 bound states moved by 0.06 eV on average (5% of the binding), and three were lower by 0.2 to 0.9 eV. 126 reactions' tops moved by 0.15 eV (13% of their mean distance from the gas's level): 12 were lower by 0.2 to 1.3 eV, and 14 higher by 0.2 to 1.0. So the fastest rate at 250 °C moved over a hundredfold on 17 of 75 faces. Both searches share their potentials and their rules for sites, and can miss the same path. These are calculated steps on ideal slabs, and no forecast of whether or where a film grows, even where the methods agree. A rule that we built on such steps called 22 of 50 published cases of selective deposition rightly (44%), where always saying “no selectivity” gets 25."], "members": [{"member": "BuSH [butanethiol]", "r²SCAN+rVV10": -0.74, "rev-vdW-DF2": -0.57, "optB88-vdW": -0.87}, {"member": "SiMe₃(NMe₂) [(dimethylamino)trimethylsilane]", "r²SCAN+rVV10": -1.33, "rev-vdW-DF2": -1.12, "optB88-vdW": -1.44}, {"member": "aniline", "r²SCAN+rVV10": -1.35, "rev-vdW-DF2": -1.08, "optB88-vdW": -1.31}], "agreement": {"margin": 0.1, "all methods": {"on_each_member's_sign": {"agree": 3, "disagree": 0}, "on_each_pair's_order": {"agree": 2, "disagree": 0, "too_close_to_tell": 1}}, "rev-vdW-DF2 against r²SCAN+rVV10": {"on_each_member's_sign": {"agree": 3, "disagree": 0}, "on_each_pair's_order": {"agree": 2, "disagree": 0, "too_close_to_tell": 1}, "mean_difference": 0.217, "mean_absolute_difference_as_percent_of_the_mean_size": 19.0, "mean_absolute_difference_in_changes_between_members_as_percent_of_their_mean_size": 16.4}, "optB88-vdW against r²SCAN+rVV10": {"on_each_member's_sign": {"agree": 3, "disagree": 0}, "on_each_pair's_order": {"agree": 2, "disagree": 0, "too_close_to_tell": 1}, "mean_difference": -0.0667, "mean_absolute_difference_as_percent_of_the_mean_size": 8.2, "mean_absolute_difference_in_changes_between_members_as_percent_of_their_mean_size": 27.9}}}, {"quantity": "the energy of the fastest reaction's top on the layer with one molecule missing, from the reactants, in eV", "methods_and_checks": ["Plane-wave PAW DFT on slabs in the DFT code. Learned potentials proposed the structures, r²SCAN+rVV10 converged them, and any other method is a single point on those. Energies have no zero-point terms. Each member has the fastest of its searched reactions, by transition-state theory at 250 °C and 10 Pa, so the sort can change along the series. A product can fall back until its by-product leaves, or until a further step uses it up, which is assumed to take a second. An H atom that splits off an arriving molecule on a metal is assumed not to return. The layer is one packing in a small periodic cell, on an ideal slab, and a missing molecule repeats in every cell. A real layer has a range of gaps, and boundaries and dirt, and can spread aside to make room. A co-reactant can also change it, as by hydrolysing a silane's remaining ligands. So these numbers don't say whether a real film grows. No barrier in a layer has been checked against a measurement. Forty cases on layers were searched again, from another seed and with twice the effort. In r²SCAN+rVV10, 76 bound states moved by 0.06 eV on average (5% of the binding), and three were lower by 0.2 to 0.9 eV. 126 reactions' tops moved by 0.15 eV (13% of their mean distance from the gas's level): 12 were lower by 0.2 to 1.3 eV, and 14 higher by 0.2 to 1.0. So the fastest rate at 250 °C moved over a hundredfold on 17 of 75 faces. Both searches share their potentials and their rules for sites, and can miss the same path. These are calculated steps on ideal slabs, and no forecast of whether or where a film grows, even where the methods agree. A rule that we built on such steps called 22 of 50 published cases of selective deposition rightly (44%), where always saying “no selectivity” gets 25."], "members": [{"member": "BuSH [butanethiol]", "note": "Ru(EtCp)₂ → C₁₄H₁₇Ru* + H*, by C–H scission.", "r²SCAN+rVV10": 0.42, "rev-vdW-DF2": 0.74, "optB88-vdW": 0.44}, {"member": "SiMe₃(NMe₂) [(dimethylamino)trimethylsilane]", "note": "Ru(EtCp)₂ → Ru(EtCp)* + EtCp*. Its top is a constrained structure, and no saddle.", "r²SCAN+rVV10": -1.19, "rev-vdW-DF2": -0.73, "optB88-vdW": -0.8}, {"member": "aniline", "note": "Ru(EtCp)₂ → Ru(EtCp)* + EtCp*. Its top is a constrained structure, and no saddle.", "r²SCAN+rVV10": -2.2, "rev-vdW-DF2": -1.68, "optB88-vdW": -1.68}], "agreement": {"margin": 0.1, "all methods": {"on_each_member's_sign": {"agree": 3, "disagree": 0}, "on_each_pair's_order": {"agree": 3, "disagree": 0}}, "rev-vdW-DF2 against r²SCAN+rVV10": {"on_each_member's_sign": {"agree": 3, "disagree": 0}, "on_each_pair's_order": {"agree": 3, "disagree": 0}, "mean_difference": 0.433, "mean_absolute_difference_as_percent_of_the_mean_size": 34.1, "mean_absolute_difference_in_changes_between_members_as_percent_of_their_mean_size": 7.6}, "optB88-vdW against r²SCAN+rVV10": {"on_each_member's_sign": {"agree": 3, "disagree": 0}, "on_each_pair's_order": {"agree": 3, "disagree": 0}, "mean_difference": 0.31, "mean_absolute_difference_as_percent_of_the_mean_size": 24.4, "mean_absolute_difference_in_changes_between_members_as_percent_of_their_mean_size": 19.1}}}]}